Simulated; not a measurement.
{"reaction": "Si(OCH3)4 + Br → Si(OCH2)(OCH3)3 + HBr", "what": "Abstraction in the gas: Br takes H from C.", "about": "One reaction of two uncharged molecules in the gas. The first is a precursor for atomic layer or chemical vapour deposition, a fragment of one or the product of its earlier exchanges, and the other a co-reactant, etchant, by-product or radical that it may meet. Such reactions run where doses overlap, and are only analogues of those on a surface. The reaction was listed by rule, so the same pair may react faster in another way, and its molecules may never have been made. Each is taken as a monomer, though some, such as BH3 and many of Al's, dimerise. Formulas show which atoms are joined, and no multiple bonds.", "method": {"program": "PySCF 2.15.1, in Gaussian basis sets with density fitting. Elements beyond Kr have scalar-relativistic core potentials, and lighter ones no relativity.", "search": "The learned potential OrbMol-v2 searched each molecule's shapes, conformers and spins. It sought the path from random guesses with the bonds half made, and by drawing the free molecules together, and followed each saddle down on both sides. Isomers of one complex are taken to interconvert freely.", "structures": "The lowest few forms of each molecule and the lowest path's saddles were relaxed in ωB97X-D3(BJ), in def2-TZVP with def2-SVP on C and H. So were that path's intermediates, and the reactants' complex and the deepest one where the potential binds them by over 34 kJ/mol, in one whole spin. That functional also gave the harmonic vibrations (by finite differences), the dipoles, the Mayer bond orders and the Hirshfeld charges, whose free atoms are spherical, spin-restricted Hartree–Fock ones.", "energies": "Single points on those structures in def2-TZVPD, with no counterpoise correction. ωB97M-V is the main method, and each molecule has the spin that is lowest in it. Open shells are unrestricted, and so is a singlet saddle, pair's complex or molecule with a partly filled d shell, where ωB97X-D3(BJ) finds that lower. Those states were tested for stability only in that functional, from which the others start. The d⁰ molecules of Cr, Ru and Os were tested too, unless a doubt says otherwise, but are taken as open shells only where all four functionals prefer that by 8 kJ/mol or more, since exact exchange favours it. Other singlet molecules are restricted and untested. r²SCAN has no exact exchange, and usually puts barriers too low. Spin–orbit coupling is left out, but for the levels of free O, OH and halogen atoms, which are from separate first-order PBE0 runs in our DFT code.", "thermal_terms": "Ideal gases at 1 bar, of rigid rotors with unscaled harmonic vibrations, each in one conformer. The entropy of modes under about 100 cm⁻¹ is damped by Grimme's formula. All the methods share these terms.", "rates": "Transition-state theory from the free reactants over each saddle, with Eckart's tunnelling. That is in series with their meeting, as hard spheres 5 Å across, and with the products' parting, by detailed balance with such a meeting (or for a single product, with its falling apart at kT/h). They're forward rates, in the limit of high pressure, with any complex in a steady state. An error of 10 kJ/mol changes one eightfold at 300 °C. The shared entropies' error can be tenfold too, and isn't in the spread."}, "known_errors": ["Against measurements on small molecules, ωB97M-V missed three of our five marks. Its reaction enthalpies are off by 7 kJ/mol on average (8%) in 27 cases with no transition metal, which passed, and by 20 (24%) in 14 with one, which missed. Its 16 rates of abstraction are off threefold on average, which passed. Its 12 other rates are off twentyfold, and their changes between like cases by 106%, which missed. The worst are its only two of transition metals: Ti(NMe2)4 with NH3 is ten million times too slow, for no known reason, and Fe(CO)4 with H2, which changes spin, 20,000 times too fast. Its 20 activation energies are off by 7 kJ/mol (42%), which missed. In that order CCSD(T), which lacks that Ti case, is off by 6%, 16%, elevenfold, eightfold and 21%. Four more cases have no calculated rate. Nearly all the rates are of silanes and germanes, and none is of Mo, W, Ru, Rh or Ir, nor of an exchange between centres, a silylation, an addition to an oxo or a transfer of O.", "In 47 random cases with a rate, most of them small, a separate search from other random starts gave one over ten times higher in 1 (2%), by 300,000 times, and over ten times lower in 2.", "DFT refines only the potential's lowest saddle for a stage, unless that fails. "], "molecules": {"Si(OCH3)4": {"spin": "singlet", "reacting_bonds": ["C–H 1.10 Å, order 0.97"], "charges_e": ["C -0.02"], "dipole_D": 0.01, "symmetry_number": 2}, "Br": {"spin": "doublet", "dipole_D": 0.0, "symmetry_number": 1}, "Si(OCH2)(OCH3)3": {"spin": "doublet", "dipole_D": 0.92, "symmetry_number": 1}, "HBr": {"spin": "singlet", "reacting_bonds": ["Br–H 1.42 Å, order 0.99"], "charges_e": ["Br -0.10"], "dipole_D": 0.95, "symmetry_number": 1}}, "reaction_enthalpy_at_298_K_kJ_mol": {"ωB97M-V": 45.9, "PW6B95-D3(BJ)": 38.7, "PBE0-D3(BJ)": 32.8, "r²SCAN-D4": 20.7, "range": "25.2 kJ/mol, 73% of their mean size", "signs": "agree"}, "of_which_zero_point_kJ_mol": -21.6, "reaction_entropy_at_298_K_J_mol_K": 39.3, "ωB97M-V_reaction_free_energy_at_1_bar_kJ_mol": {"100 °C": 31.0, "200 °C": 26.4, "300 °C": 21.5, "400 °C": 16.6}, "paths": [{"whole_spin": "doublet", "tries": 76, "path": "The lowest found. A lower one may exist.", "stages": [{"no_barrier": "On the potential the free products can fall together into the reactants' complex with no barrier. ωB97X-D3(BJ) single points at 20 places on that approach, from +5 to -79 kJ/mol over those molecules in their lowest spins, show none over 4 kJ/mol, though one between two of them wouldn't show, and that functional and basis tend to bind more than ωB97M-V does."}], "lowest_complexes_found": [{"what": "the reactants' complex", "enthalpy_over_the_free_reactants_at_298_K_kJ_mol": {"ωB97M-V": -10.8, "PW6B95-D3(BJ)": -15.7, "PBE0-D3(BJ)": -15.7, "r²SCAN-D4": -23.2, "range": "12.4 kJ/mol, 76% of their mean size", "signs": "agree"}, "entropy_at_298_K_J_mol_K": -104.2, "parting": ["C–H 1.10 Å, order 0.97"], "forming": ["Br–H 3.15 Å, order 0.00"], "other_bonds_between_the_two": ["O–Br 2.59 Å, order 0.16"], "charge_on_the_first_reactants_atoms_e": 0.05, "spin_on_them": 0.14}]}], "rates": {"no_saddle": "The methods enter only by the reaction's free energy, so their agreement says nothing of the rate's error.", "°C": [100, 200, 300, 400], "log10_rate_constant_cm3_per_molecule_and_s": {"ωB97M-V": [-13.9, -12.4, -11.4, -10.7], "PW6B95-D3(BJ)": [-12.8, -11.6, -10.8, -10.2], "PBE0-D3(BJ)": [-12.0, -10.9, -10.3, -9.8], "r²SCAN-D4": [-10.4, -9.8, -9.6, -9.5], "range": [3.5, 2.6, 1.8, 1.2]}, "ωB97M-V_log10_chance_per_collision": [-4.3, -2.9, -2.0, -1.3], "ωB97M-V_limited_at_300_°C_by": "the products' parting, so this is only a ceiling, and the need to line up can make the real rate far lower"}, "run_times": ["search over shapes, conformers and spins, with the learned potential OrbMol-v2, 3 runs (2 to 21 atoms): 14 to 131 s each on 4 vCPUs (AMD EPYC).", "ωB97X-D3(BJ) relaxations and vibrations, and single points in four functionals, in PySCF, 2 runs (20 to 21 atoms): 1,217 to 2,767 s each on 8 vCPUs (AMD EPYC).", "ωB97X-D3(BJ) relaxations and vibrations, and single points in four functionals, in PySCF, 2 runs (1 to 2 atoms): 7 to 10 s each on 4 vCPUs (AMD EPYC).", "search for a reaction's path, with the learned potential OrbMol-v2 (22 atoms): 541 s on 16 vCPUs (AMD EPYC).", "ωB97X-D3(BJ) single points along a path, in PySCF (22 atoms): 1,079 s on 16 vCPUs (AMD EPYC).", "ωB97X-D3(BJ) relaxation of a complex, its vibrations, and single points in four functionals, in PySCF (22 atoms): 3,700 s on 16 vCPUs (AMD EPYC)."]}